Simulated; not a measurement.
{"formula": "Bi7Sb5", "space_group": "Cm", "property": "Bader charges", "method": {"name": "r²SCAN+rVV10, with Bader's analysis of the density", "program": "our DFT code", "known_error": "In our tests on over 100 crystals, our DFT code's and VASP's mean charges of an element differed by 0.01 e in the median, and by about 0.3 e at most, in perchlorates, where our DFT code's match a calculation with all the electrons."}, "notes": ["Sites are numbered by element in the order of the structure's list, and are given only where an element's atoms differ by 0.05 e or more.", "A Bader charge is not an oxidation state: in a salt it's usually smaller, and in an alloy it also counts how the atoms share the space.", "Our own script averages the atoms' charges, and gives any maximum of the density on a bond between two like atoms of a non-metal or metalloid to those atoms.", "Electrons between the atoms, as in an electride, count as an atom's unless the density has a maximum there.", "The values leave out spin–orbit coupling."], "caution": "The crystal's structure or ground state is in some doubt; see the notes after the results.", "values": {"mean_charges_e": {"Bi": 0.17, "Sb": -0.23}, "charges_of_unlike_sites_e": {"Bi1": 0.21, "Bi2": -0.09, "Bi3": 0.2, "Bi4": 0.22, "Bi5": 0.2}, "mean_basin_volumes_Å3": {"Bi": 33.0, "Sb": 34.4}}, "structure": {"cell": {"a": 7.696, "b": 13.342, "c": 8.261, "beta": 108.13}, "sites": [["Bi", "2a", 0, 0, 0], ["Bi", "2a", 0.2364, 0, 0.7014], ["Bi", "2a", 0.5069, 0, 0.4967], ["Bi", "4b", 0.0039, 0.3323, 0.001], ["Bi", "4b", 0.4983, 0.3305, 0.4959], ["Sb", "2a", 0.7348, 0, 0.1992], ["Sb", "4b", 0.2354, 0.3332, 0.6967], ["Sb", "4b", 0.2364, 0.1655, 0.199]], "relaxed_in": "r²SCAN+rVV10", "starting_structure": "a guess, made by putting other elements into another crystal's structure, and relaxing or resizing it with learned potentials"}, "ground_state": {"method": "r²SCAN+rVV10", "program": "our DFT code", "energy_above_hull_meV_per_atom": 7, "magnetic_order": "none"}, "notes_on_the_results": {"notes": ["The remaining notes are on the crystal's structure and ground state.", "The ground state's bands, in r²SCAN+rVV10, touch or overlap only slightly, and that functional can close a real gap."]}, "run_times": {"this_property": ["Our DFT code, r²SCAN+rVV10 single point with Bader charges (12 atoms, 100 k-points): 20 s on 16 vCPUs (AMD EPYC)."]}}